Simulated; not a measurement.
{"material": "F-43m CdTe(110) on P4mm PbTiO₃(100)", "family": "junctions of semiconductors and insulators", "design": {"substrate": "PbTiO3", "film": "CdTe", "fit": 1}, "method": "One abrupt interface between two stoichiometric slabs in vacuum, at 0 K, with the film strained to the substrate. Indices are on the axes of each space group's standard setting. Each crystal was relaxed beforehand in r²SCAN+rVV10 in VASP. The learned potential PET-MAD ranked its faces and endings, and with D3 chose the arrangement, and but for magnetic metals and some other magnets set the film's thinning and inner displacements and each slab's far face, which DFT holds as they are. r²SCAN+rVV10 in our DFT code (PAW, 480 eV, dipole correction) relaxed up to 6 Å on each side of the interface, and the same atoms of each slab alone, for up to three pairs of endings. The values are those of the pair with the highest work of separation less the cost of its two cuts, which is the potential's less what the bare slabs gain in DFT. Band edges are those of the unstrained bulk crystals in HSE06, plus any spin–orbit shift from r²SCAN in VASP, lined up by the atoms' potentials in each slab's middle, and followed to the interface along any field there.", "check_against_measurements": {"summary": "The valence offsets were compared with published measurements on 103 pairs, whatever face was measured, and the conduction offsets on 40, many of them derived from measured gaps. They were 0.91 and 0.93 eV off (root mean square). Half of the valence offsets were within 0.38 eV, but 19 missed by over 1 eV, and the worst by 3.9 eV. Sorted afterwards, those with a face that is said to be made neutral by a partly filled plane, or with a warning of a field, did no better than predicting no change, and those with a gap of over 6 eV were about 1.2 eV off. The work and the dipole are unchecked. About a fifth of the library was added after this comparison: most of its magnets, ordered alloys and semimetals, every crystal of over 24 atoms, and those with Pr, Nd or a noble gas.", "properties": {"valence offset": {"bar": "missed, with a mean error in a change of 0.92 eV, against a bar of 0.35 and 1.76 for predicting no change", "least_change_taken_as_resolved": "0.95 eV"}, "conduction offset": {"bar": "missed, with a mean error in a change of 0.70 eV, against a bar of 0.35 and 1.42 for predicting no change", "least_change_taken_as_resolved": "0.95 eV"}}}, "known_limit": "Our DFT code often warns that a k-mesh, which is shifted off Γ, lacks the crystal's symmetry. For 107 bulk crystals with that warning, the HSE06 gaps were within 0.1 eV of VASP's. Its effect on the slabs is untested.", "warnings": ["Nothing tests how far the two crystals would react in time, or whether this interface could be grown. Other faces, endings or oxygen contents can give very different values."], "substrate": {"formula": "PbTiO3", "space_group": "P4mm", "lattice_lengths_A": [3.895, 3.895, 4.133], "face": "(100)", "cells_in_the_ending": 1, "outer_planes_before_relaxing": "TiO₂, PbO at 1.9 Å", "on_the_relaxed_bare_face": "each element's outermost atom lies at a depth of 0.0 Å for O, 0.2 Å for Ti and 1.7 Å for Pb", "hse06_gap_eV": 2.86, "r2scan_rvv10_gap_without_spin_orbit_coupling_eV": 2.0, "spin_orbit_coupling_included": true, "bare_ionisation_energy_eV": 6.2, "bare_electron_affinity_eV": 3.34}, "film": {"formula": "CdTe", "space_group": "F-43m", "lattice_lengths_A": [6.527, 6.527, 6.527], "face": "(110)", "cells_in_the_ending": 1, "outer_planes_before_relaxing": "CdTe, CdTe at 2.3 Å", "on_the_relaxed_bare_face": "each element's outermost atom lies at a depth of 0.0 Å for Te and 0.8 Å for Cd", "note": "The lattice lengths are the unstrained crystal's, and the bare levels the strained film's.", "hse06_gap_eV": 1.29, "r2scan_rvv10_gap_without_spin_orbit_coupling_eV": 1.17, "spin_orbit_coupling_included": true, "bare_ionisation_energy_eV": 5.49, "bare_electron_affinity_eV": 4.2}, "fit": "3 cells of CdTe(110) on 6 of PbTiO₃(100), with [1-1-2] along [001], in 96.6 Å² and 210 atoms; the film is strained by +3.4% and +3.4% in the plane and −2.8% along its normal", "values": {"valence_offset_eV": 1.38, "conduction_offset_eV": -0.19, "work_of_separation_J_per_m2": 0.41, "shortest_distance_across_A": 2.24, "interface_dipole_eV": 0.67, "alignment": "straddling (type I), with the lower conduction edge in CdTe and the higher valence edge in CdTe"}, "standard_errors": {}, "definitions": {"valence_offset_eV": "The film's valence edge less the substrate's.", "conduction_offset_eV": "The film's conduction edge less the substrate's.", "work_of_separation_J_per_m2": "The energy to part the interface into two relaxed slabs, with the film still strained.", "shortest_distance_across_A": "The shortest distance between an atom of the substrate and one of the film.", "interface_dipole_eV": "How far joining raises the film's levels against the substrate's, from where a common vacuum level puts them."}, "search": ["the learned potential PET-MAD, with D3's dispersion, relaxed 32 placings of 2 pairs of endings, and has a work of separation of 0.41 J/m² for this one", "PbTiO₃ ends, before relaxing and in one cell of its face, in TiO₂, PbO at 1.9 Å", "CdTe ends, before relaxing and in one cell of its face, in CdTe, CdTe at 2.3 Å"], "other_endings": ["in the same DFT with PbTiO₃ ending in PbO, TiO₂ at 1.9 Å, which ranks 0.21 J/m² behind: valence offset −0.42 eV, conduction offset −1.99 eV, dipole −0.07 eV and work of separation 0.21 J/m², with a bare ionisation energy of 5.13 eV for PbTiO₃ and Te–Pb nearest across (its joined cell's furthest atom, of Cd, moved 0.72 Å)"], "bonding": "shortest distance across 2.24 Å (Cd–O, the film's atom first); contacts within 1.17 times their covalent radii and 0.7 Å of both atoms' shortest: Cd–O 2.1 per nm² at 2.24–2.30 Å, Te–Ti 3.1 per nm² at 2.82–2.95 Å", "structure": {"cell_A": [[0.0, 8.266, 0.0], [-11.686, 0.0, 0.0], [0.0, 0.0, 53.76]], "symbols": "Pb O Ti O O Pb O Ti O O Pb O Ti O O Pb O Ti O O Pb O Ti O O Pb O Ti O O Pb O Ti O O Pb O Ti O O Pb O Ti O O Pb O Ti O O Pb O Ti O O Pb O Ti O O Pb O Ti O O Pb O Ti O O Pb O Ti O O Pb O Ti O O Pb O Ti O O Pb O Ti O O Pb O Ti O O Pb O Ti O O Pb O Ti O O Pb O Ti O O Pb O Ti O O Pb O Ti O O Pb O Ti O O Pb O Ti O O Pb O Ti O O Pb O Ti O O Pb O Ti O O Pb O Ti O O Cd Te Cd Te Cd Te Cd Te Cd Te Cd Te Cd Te Cd Te Cd Te Cd Te Cd Te Cd Te Cd Te Cd Te Cd Te Cd Te Cd Te Cd Te Cd Te Cd Te Cd Te Cd Te Cd Te Cd Te Cd Te Cd Te Cd Te Cd Te Cd Te Cd Te", "substrate_atoms": 150, "positions_from_the_learned_potential_A": [[-7.78, 8.09, 6.8], [-5.85, 2.58, 6.79], [-5.84, 2.21, 8.64], [-5.85, 0.44, 8.65], [-7.79, 2.58, 8.67], [-7.78, 8.25, 10.66], [-5.85, 2.56, 10.64], [-5.84, 2.23, 12.57], [-5.84, 0.44, 12.57], [-7.79, 2.54, 12.57], [-7.79, 0.02, 14.52], [-5.84, 2.54, 14.52], [-5.84, 2.23, 16.47], [-5.84, 0.44, 16.47], [-7.79, 2.54, 16.47], [-7.79, 0.02, 18.42], [-5.84, 2.54, 18.42], [-5.86, 2.24, 20.37], [-5.84, 0.48, 20.39], [-7.79, 2.56, 20.34], [-7.91, 0.09, 22.36], [-5.94, 2.58, 22.41], [-5.75, 2.09, 24.28], [-5.8, 0.34, 24.24], [-7.88, 2.47, 24.46], [-7.78, 3.96, 6.8], [-5.85, 6.71, 6.79], [-5.84, 6.35, 8.64], [-5.85, 4.57, 8.65], [-7.79, 6.71, 8.67], [-7.78, 4.12, 10.66], [-5.85, 6.69, 10.64], [-5.84, 6.36, 12.57], [-5.84, 4.58, 12.57], [-7.79, 6.68, 12.57], [-7.79, 4.15, 14.52], [-5.84, 6.68, 14.52], [-5.84, 6.36, 16.47], [-5.84, 4.58, 16.47], [-7.79, 6.68, 16.47], [-7.79, 4.15, 18.42], [-5.84, 6.68, 18.42], [-5.85, 6.35, 20.32], [-5.85, 4.58, 20.33], [-7.78, 6.69, 20.36], [-7.75, 4.22, 22.54], [-5.78, 6.57, 22.29], [-5.87, 6.56, 24.1], [-5.74, 4.85, 24.61], [-7.78, 6.7, 24.18], [-3.89, 8.09, 6.8], [-1.95, 2.58, 6.79], [-1.94, 2.21, 8.64], [-1.95, 0.44, 8.65], [-3.9, 2.58, 8.67], [-3.89, 8.25, 10.66], [-1.95, 2.56, 10.64], [-1.95, 2.23, 12.57], [-1.95, 0.44, 12.57], [-3.9, 2.54, 12.57], [-3.9, 0.02, 14.52], [-1.95, 2.54, 14.52], [-1.95, 2.23, 16.47], [-1.95, 0.44, 16.47], [-3.9, 2.54, 16.47], [-3.9, 0.02, 18.42], [-1.95, 2.54, 18.42], [-1.94, 2.21, 20.33], [-1.97, 0.45, 20.28], [-3.9, 2.56, 20.41], [-3.8, 0.02, 22.32], [-1.9, 2.3, 22.31], [-1.89, 2.32, 24.12], [-1.78, 0.62, 24.65], [-3.9, 2.46, 24.22], [-3.89, 3.96, 6.8], [-1.95, 6.71, 6.79], [-1.94, 6.35, 8.64], [-1.95, 4.57, 8.65], [-3.9, 6.71, 8.67], [-3.89, 4.12, 10.66], [-1.95, 6.69, 10.64], [-1.95, 6.36, 12.57], [-1.95, 4.58, 12.57], [-3.9, 6.68, 12.57], [-3.9, 4.15, 14.52], [-1.95, 6.68, 14.52], [-1.95, 6.36, 16.47], [-1.95, 4.58, 16.47], [-3.9, 6.68, 16.47], [-3.9, 4.15, 18.42], [-1.95, 6.68, 18.42], [-1.94, 6.35, 20.35], [-1.95, 4.58, 20.42], [-3.9, 6.69, 20.35], [-3.99, 4.17, 22.41], [-1.95, 6.72, 22.29], [-1.98, 6.2, 24.19], [-2.0, 4.44, 23.95], [-3.8, 6.69, 24.24], [-11.68, 8.09, 6.8], [-9.74, 2.58, 6.79], [-9.73, 2.21, 8.64], [-9.74, 0.44, 8.65], [-0.0, 2.58, 8.67], [-11.68, 8.25, 10.66], [-9.74, 2.56, 10.64], [-9.74, 2.23, 12.57], [-9.74, 0.44, 12.57], [0.0, 2.54, 12.57], [0.0, 0.02, 14.52], [-9.74, 2.54, 14.52], [-9.74, 2.23, 16.47], [-9.74, 0.44, 16.47], [0.0, 2.54, 16.47], [0.0, 0.02, 18.42], [-9.74, 2.54, 18.42], [-9.73, 2.26, 20.32], [-9.73, 0.49, 20.4], [-11.68, 2.56, 20.35], [-0.01, 0.01, 22.43], [-9.68, 2.68, 22.27], [-9.78, 2.3, 24.07], [-9.81, 0.52, 23.93], [-11.65, 2.62, 24.31], [-11.68, 3.96, 6.8], [-9.74, 6.71, 6.79], [-9.73, 6.35, 8.64], [-9.74, 4.57, 8.65], [-0.0, 6.71, 8.67], [-11.68, 4.12, 10.66], [-9.74, 6.69, 10.64], [-9.74, 6.36, 12.57], [-9.74, 4.58, 12.57], [0.0, 6.68, 12.57], [0.0, 4.15, 14.52], [-9.74, 6.68, 14.52], [-9.74, 6.36, 16.47], [-9.74, 4.58, 16.47], [0.0, 6.68, 16.47], [0.0, 4.15, 18.42], [-9.74, 6.68, 18.42], [-9.74, 6.35, 20.35], [-9.73, 4.59, 20.32], [-11.69, 6.66, 20.34], [-11.65, 4.28, 22.34], [-9.76, 6.63, 22.29], [-9.74, 6.39, 24.21], [-9.69, 4.64, 24.27], [-0.04, 6.59, 24.21], [-8.34, 6.13, 46.21], [-5.67, 6.48, 46.97], [-8.64, 2.42, 44.66], [-9.66, 7.99, 44.58], [-8.64, 6.53, 42.35], [-5.76, 6.58, 42.35], [-4.74, 5.15, 40.11], [-9.65, 7.96, 40.11], [-8.64, 6.53, 37.86], [-5.76, 6.58, 37.86], [-8.64, 2.39, 35.62], [-9.65, 7.96, 35.62], [-8.64, 6.53, 33.38], [-5.76, 6.58, 33.38], [-8.64, 2.39, 31.13], [-9.65, 7.96, 31.13], [-8.67, 6.39, 28.99], [-5.83, 6.5, 28.85], [-8.35, 1.95, 26.9], [-9.78, 7.78, 26.8], [-0.55, 3.37, 46.21], [-9.57, 3.73, 46.97], [-0.85, 7.93, 44.66], [-1.87, 5.23, 44.58], [-0.85, 3.77, 42.35], [-9.65, 3.83, 42.35], [-8.64, 2.39, 40.11], [-1.86, 5.2, 40.11], [-0.85, 3.77, 37.86], [-9.65, 3.83, 37.86], [-0.85, 7.9, 35.62], [-1.86, 5.2, 35.62], [-0.85, 3.77, 33.38], [-9.65, 3.83, 33.38], [-0.85, 7.9, 31.13], [-1.86, 5.2, 31.13], [-0.78, 3.89, 28.84], [-9.63, 3.72, 28.77], [-0.87, 8.25, 26.58], [-2.06, 5.65, 27.01], [-4.45, 0.62, 46.21], [-1.78, 0.97, 46.97], [-4.75, 5.17, 44.66], [-5.77, 2.48, 44.58], [-4.74, 1.01, 42.35], [-1.86, 1.07, 42.35], [-0.85, 7.9, 40.11], [-5.76, 2.45, 40.11], [-4.74, 1.01, 37.86], [-1.86, 1.07, 37.86], [-4.74, 5.15, 35.62], [-5.76, 2.45, 35.62], [-4.74, 1.01, 33.38], [-1.86, 1.07, 33.38], [-4.74, 5.15, 31.13], [-5.76, 2.45, 31.13], [-4.58, 0.76, 29.14], [-1.8, 1.22, 28.93], [-4.74, 4.94, 26.69], [-5.66, 2.35, 27.08]], "relaxed_positions_A": [[-7.78, 8.09, 6.8], [-5.85, 2.58, 6.79], [-5.84, 2.21, 8.64], [-5.85, 0.44, 8.65], [-7.79, 2.58, 8.67], [-7.78, 8.25, 10.66], [-5.85, 2.56, 10.64], [-5.84, 2.23, 12.57], [-5.84, 0.44, 12.57], [-7.79, 2.54, 12.57], [-7.79, 0.02, 14.52], [-5.84, 2.54, 14.52], [-5.84, 2.23, 16.47], [-5.84, 0.44, 16.47], [-7.79, 2.54, 16.47], [-7.79, 0.02, 18.42], [-5.84, 2.54, 18.42], [-5.87, 2.25, 20.37], [-5.84, 0.48, 20.39], [-7.79, 2.55, 20.34], [-7.9, 0.1, 22.35], [-5.95, 2.58, 22.41], [-5.75, 2.1, 24.27], [-5.81, 0.35, 24.23], [-7.89, 2.48, 24.49], [-7.78, 3.96, 6.8], [-5.85, 6.71, 6.79], [-5.84, 6.35, 8.64], [-5.85, 4.57, 8.65], [-7.79, 6.71, 8.67], [-7.78, 4.12, 10.66], [-5.85, 6.69, 10.64], [-5.84, 6.36, 12.57], [-5.84, 4.58, 12.57], [-7.79, 6.68, 12.57], [-7.79, 4.15, 14.52], [-5.84, 6.68, 14.52], [-5.84, 6.36, 16.47], [-5.84, 4.58, 16.47], [-7.79, 6.68, 16.47], [-7.79, 4.15, 18.42], [-5.84, 6.68, 18.42], [-5.85, 6.35, 20.32], [-5.85, 4.58, 20.33], [-7.78, 6.68, 20.36], [-7.77, 4.23, 22.55], [-5.78, 6.57, 22.3], [-5.88, 6.55, 24.11], [-5.74, 4.83, 24.6], [-7.78, 6.69, 24.17], [-3.89, 8.09, 6.8], [-1.95, 2.58, 6.79], [-1.94, 2.21, 8.64], [-1.95, 0.44, 8.65], [-3.9, 2.58, 8.67], [-3.89, 8.25, 10.66], [-1.95, 2.56, 10.64], [-1.95, 2.23, 12.57], [-1.95, 0.44, 12.57], [-3.9, 2.54, 12.57], [-3.9, 0.02, 14.52], [-1.95, 2.54, 14.52], [-1.95, 2.23, 16.47], [-1.95, 0.44, 16.47], [-3.9, 2.54, 16.47], [-3.9, 0.02, 18.42], [-1.95, 2.54, 18.42], [-1.94, 2.21, 20.33], [-1.97, 0.44, 20.28], [-3.9, 2.55, 20.42], [-3.82, 0.03, 22.34], [-1.9, 2.29, 22.32], [-1.89, 2.31, 24.13], [-1.79, 0.6, 24.63], [-3.9, 2.47, 24.21], [-3.89, 3.96, 6.8], [-1.95, 6.71, 6.79], [-1.94, 6.35, 8.64], [-1.95, 4.57, 8.65], [-3.9, 6.71, 8.67], [-3.89, 4.12, 10.66], [-1.95, 6.69, 10.64], [-1.95, 6.36, 12.57], [-1.95, 4.58, 12.57], [-3.9, 6.68, 12.57], [-3.9, 4.15, 14.52], [-1.95, 6.68, 14.52], [-1.95, 6.36, 16.47], [-1.95, 4.58, 16.47], [-3.9, 6.68, 16.47], [-3.9, 4.15, 18.42], [-1.95, 6.68, 18.42], [-1.95, 6.35, 20.35], [-1.96, 4.58, 20.43], [-3.9, 6.68, 20.35], [-3.99, 4.18, 22.4], [-1.96, 6.73, 22.3], [-1.98, 6.22, 24.18], [-2.0, 4.46, 23.95], [-3.81, 6.7, 24.25], [-11.68, 8.09, 6.8], [-9.74, 2.58, 6.79], [-9.73, 2.21, 8.64], [-9.74, 0.44, 8.65], [-0.0, 2.58, 8.67], [-11.68, 8.25, 10.66], [-9.74, 2.56, 10.64], [-9.74, 2.23, 12.57], [-9.74, 0.44, 12.57], [0.0, 2.54, 12.57], [0.0, 0.02, 14.52], [-9.74, 2.54, 14.52], [-9.74, 2.23, 16.47], [-9.74, 0.44, 16.47], [0.0, 2.54, 16.47], [0.0, 0.02, 18.42], [-9.74, 2.54, 18.42], [-9.74, 2.26, 20.32], [-9.73, 0.48, 20.4], [-11.69, 2.55, 20.35], [-0.02, 0.02, 22.4], [-9.68, 2.67, 22.28], [-9.78, 2.29, 24.07], [-9.81, 0.52, 23.92], [-11.65, 2.63, 24.32], [-11.68, 3.96, 6.8], [-9.74, 6.71, 6.79], [-9.73, 6.35, 8.64], [-9.74, 4.57, 8.65], [-0.0, 6.71, 8.67], [-11.68, 4.12, 10.66], [-9.74, 6.69, 10.64], [-9.74, 6.36, 12.57], [-9.74, 4.58, 12.57], [0.0, 6.68, 12.57], [0.0, 4.15, 14.52], [-9.74, 6.68, 14.52], [-9.74, 6.36, 16.47], [-9.74, 4.58, 16.47], [0.0, 6.68, 16.47], [0.0, 4.15, 18.42], [-9.74, 6.68, 18.42], [-9.74, 6.35, 20.34], [-9.73, 4.58, 20.32], [-11.69, 6.66, 20.34], [-11.66, 4.3, 22.38], [-9.76, 6.63, 22.29], [-9.75, 6.39, 24.2], [-9.7, 4.64, 24.25], [-0.04, 6.6, 24.21], [-8.33, 6.12, 46.21], [-5.66, 6.48, 46.97], [-8.63, 2.41, 44.66], [-9.65, 7.98, 44.58], [-8.63, 6.52, 42.35], [-5.74, 6.58, 42.35], [-4.73, 5.14, 40.11], [-9.64, 7.95, 40.11], [-8.63, 6.52, 37.86], [-5.74, 6.58, 37.86], [-8.63, 2.39, 35.62], [-9.64, 7.95, 35.62], [-8.63, 6.52, 33.37], [-5.74, 6.58, 33.37], [-8.63, 2.39, 31.13], [-9.64, 7.95, 31.13], [-8.66, 6.4, 28.99], [-5.81, 6.5, 28.84], [-8.31, 1.99, 26.86], [-9.74, 7.81, 26.79], [-0.54, 3.37, 46.21], [-9.56, 3.72, 46.97], [-0.84, 7.92, 44.66], [-1.86, 5.23, 44.58], [-0.83, 3.77, 42.35], [-9.64, 3.82, 42.35], [-8.63, 2.39, 40.11], [-1.85, 5.2, 40.11], [-0.83, 3.77, 37.86], [-9.64, 3.82, 37.86], [-0.83, 7.9, 35.62], [-1.85, 5.2, 35.62], [-0.83, 3.77, 33.37], [-9.64, 3.82, 33.37], [-0.83, 7.9, 31.13], [-1.85, 5.2, 31.13], [-0.77, 3.88, 28.84], [-9.62, 3.72, 28.77], [-0.84, 8.24, 26.57], [-2.04, 5.65, 27.03], [-4.44, 0.61, 46.21], [-1.77, 0.97, 46.97], [-4.74, 5.17, 44.66], [-5.76, 2.47, 44.58], [-4.73, 1.01, 42.35], [-1.85, 1.07, 42.35], [-0.83, 7.9, 40.11], [-5.74, 2.44, 40.11], [-4.73, 1.01, 37.86], [-1.85, 1.07, 37.86], [-4.73, 5.14, 35.62], [-5.74, 2.44, 35.62], [-4.73, 1.01, 33.37], [-1.85, 1.07, 33.37], [-4.73, 5.14, 31.13], [-5.74, 2.44, 31.13], [-4.57, 0.75, 29.15], [-1.79, 1.22, 28.93], [-4.72, 4.93, 26.66], [-5.61, 2.34, 27.08]], "largest_force_eV_per_A": 0.037}, "run_times": ["structure search with the learned potential PET-MAD and D3 (210 atoms): 477 s on 16 vCPUs (AMD EPYC).", "r²SCAN+rVV10 potentials and edges of a bulk crystal in our DFT code, 2 runs (2 to 5 atoms): 4 s each on 16 vCPUs (AMD EPYC).", "HSE06 band edges of a bulk crystal in our DFT code, 2 runs (2 to 5 atoms): 9 to 10 s each on 16 vCPUs (AMD EPYC).", "r²SCAN+rVV10 relaxation of a slab in our DFT code, 5 runs (60 to 210 atoms): 61 to 968 s each on 16 vCPUs (AMD EPYC).", "r²SCAN+rVV10 single point of a slab in our DFT code, 5 runs (60 to 210 atoms): 65 to 1,285 s each on 16 vCPUs (AMD EPYC)."]}